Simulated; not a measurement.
{"series": "Wet etching by water, helped by H₃PO₄, with 3 further water molecules: Si–SiH₃, with H or SiH₃ on the centre", "what_changes": "the number of SiH₃ groups on the centre", "about": "These values are gathered from the members' own records, and the series may have further members that aren't given here. A pair of members is compared in the methods that have both. The methods disagree on it if two put it in opposite orders, each by more than any stated margin, and it's otherwise too close to tell if one is within that margin. Signs are counted likewise. A percentage is null where the mean size is within the margin. Agreement between methods doesn't show that they're right.", "quantities": [{"quantity": "the free-energy barrier at 25 °C, in kJ/mol, as the largest rise from the separate reactants, their complex or an intermediate", "methods_and_checks": ["Each cluster is a free molecule, whose name gives the bond that breaks after a dash, or as atoms 1 and 2 of its SMILES, and one step's rate isn't a film's etch rate. The functionals' values are def2-TZVPD single points by PySCF 2.15.1, in SMD water unless another continuum is named, on B3LYP-D4's structures, which a learned potential proposed, and with B3LYP-D4's vibrations. Any CCSD(T) is Psi4 1.11's DLPNO, with MP2's correction to the basis limit and ωB97M-V's solvation. The separate reactants are the cluster alone, and the etchant with its waters, each at 1 mol/L but for water, which is pure. Every method's barrier is along the path whose top is the lowest found by ωB97M-V, though it may start from a minimum beside that path, and every method's highest free energy is on that same path, which needn't be the lowest by the other methods. These calculations missed their check against measurements. ωB97M-V's barriers are 13 kJ/mol (17%) off on average for molecules in water, and order 49 of 53 clearly different pairs rightly, but its differences are about as far off as the measured ones are large. Against films' etch rates it's 27 kJ/mol (30%) off for Si, Ge and their compounds, and 44 (54%) too low for metals' oxides. It orders only 24 of 35 clear pairs of films rightly, and wrongly makes nitride faster than silica in dilute HF, and Ge slower than Si in H₂O₂.", "Water's own path also runs in such a bath, so a barrier above water's doesn't mean that this etchant slows the step."], "members": [{"member": "SiH₃–SiH₃", "note": "Direct.", "ωB97M-V": 143.2, "PBE0-D3(BJ)": 138.1, "r²SCAN-D4": 138.4, "LC-ωPBE-D3(BJ)": 153.6, "ωB97M-V in C-PCM": 151.4}, {"member": "SiH₂(SiH₃)–SiH₃", "note": "Direct.", "ωB97M-V": 143.0, "PBE0-D3(BJ)": 140.2, "r²SCAN-D4": 139.7, "LC-ωPBE-D3(BJ)": 149.8, "ωB97M-V in C-PCM": 151.4}, {"member": "SiH(SiH₃)₂–SiH₃", "note": "Associative.", "ωB97M-V": 161.7, "PBE0-D3(BJ)": 161.4, "r²SCAN-D4": 158.9, "LC-ωPBE-D3(BJ)": 171.1, "ωB97M-V in C-PCM": 171.3}, {"member": "Si(SiH₃)₃–SiH₃", "note": "Associative.", "ωB97M-V": 173.4, "PBE0-D3(BJ)": 164.9, "r²SCAN-D4": 164.9, "LC-ωPBE-D3(BJ)": 182.3, "ωB97M-V in C-PCM": 189.0}], "agreement": {"margin": 4.0, "all methods": {"on_each_member's_sign": {"agree": 4, "disagree": 0}, "on_each_pair's_order": {"agree": 4, "disagree": 0, "too_close_to_tell": 2}}, "PBE0-D3(BJ) against ωB97M-V": {"on_each_member's_sign": {"agree": 4, "disagree": 0}, "on_each_pair's_order": {"agree": 4, "disagree": 0, "too_close_to_tell": 2}, "mean_difference": -4.17, "mean_absolute_difference_as_percent_of_the_mean_size": 2.7, "mean_absolute_difference_in_changes_between_members_as_percent_of_their_mean_size": 24.5}, "r²SCAN-D4 against ωB97M-V": {"on_each_member's_sign": {"agree": 4, "disagree": 0}, "on_each_pair's_order": {"agree": 5, "disagree": 0, "too_close_to_tell": 1}, "mean_difference": -4.85, "mean_absolute_difference_as_percent_of_the_mean_size": 3.1, "mean_absolute_difference_in_changes_between_members_as_percent_of_their_mean_size": 17.0}, "LC-ωPBE-D3(BJ) against ωB97M-V": {"on_each_member's_sign": {"agree": 4, "disagree": 0}, "on_each_pair's_order": {"agree": 5, "disagree": 0, "too_close_to_tell": 1}, "mean_difference": 8.88, "mean_absolute_difference_as_percent_of_the_mean_size": 5.7, "mean_absolute_difference_in_changes_between_members_as_percent_of_their_mean_size": 10.3}, "ωB97M-V in C-PCM against ωB97M-V": {"on_each_member's_sign": {"agree": 4, "disagree": 0}, "on_each_pair's_order": {"agree": 5, "disagree": 0, "too_close_to_tell": 1}, "mean_difference": 10.5, "mean_absolute_difference_as_percent_of_the_mean_size": 6.7, "mean_absolute_difference_in_changes_between_members_as_percent_of_their_mean_size": 21.3}}}, {"quantity": "the path's highest free energy above the separate reactants at 25 °C, in kJ/mol", "methods_and_checks": ["Each cluster is a free molecule, whose name gives the bond that breaks after a dash, or as atoms 1 and 2 of its SMILES, and one step's rate isn't a film's etch rate. The functionals' values are def2-TZVPD single points by PySCF 2.15.1, in SMD water unless another continuum is named, on B3LYP-D4's structures, which a learned potential proposed, and with B3LYP-D4's vibrations. Any CCSD(T) is Psi4 1.11's DLPNO, with MP2's correction to the basis limit and ωB97M-V's solvation. The separate reactants are the cluster alone, and the etchant with its waters, each at 1 mol/L but for water, which is pure. Every method's barrier is along the path whose top is the lowest found by ωB97M-V, though it may start from a minimum beside that path, and every method's highest free energy is on that same path, which needn't be the lowest by the other methods. These calculations missed their check against measurements. ωB97M-V's barriers are 13 kJ/mol (17%) off on average for molecules in water, and order 49 of 53 clearly different pairs rightly, but its differences are about as far off as the measured ones are large. Against films' etch rates it's 27 kJ/mol (30%) off for Si, Ge and their compounds, and 44 (54%) too low for metals' oxides. It orders only 24 of 35 clear pairs of films rightly, and wrongly makes nitride faster than silica in dilute HF, and Ge slower than Si in H₂O₂.", "Water's own path also runs in such a bath, so a barrier above water's doesn't mean that this etchant slows the step."], "members": [{"member": "SiH₃–SiH₃", "ωB97M-V": 143.2, "PBE0-D3(BJ)": 138.1, "r²SCAN-D4": 138.4, "LC-ωPBE-D3(BJ)": 153.6, "ωB97M-V in C-PCM": 151.4}, {"member": "SiH₂(SiH₃)–SiH₃", "ωB97M-V": 143.0, "PBE0-D3(BJ)": 140.2, "r²SCAN-D4": 139.7, "LC-ωPBE-D3(BJ)": 149.8, "ωB97M-V in C-PCM": 151.4}, {"member": "SiH(SiH₃)₂–SiH₃", "ωB97M-V": 161.7, "PBE0-D3(BJ)": 161.4, "r²SCAN-D4": 158.9, "LC-ωPBE-D3(BJ)": 171.1, "ωB97M-V in C-PCM": 171.3}, {"member": "Si(SiH₃)₃–SiH₃", "ωB97M-V": 173.4, "PBE0-D3(BJ)": 164.9, "r²SCAN-D4": 164.9, "LC-ωPBE-D3(BJ)": 182.3, "ωB97M-V in C-PCM": 189.0}], "agreement": {"margin": 4.0, "all methods": {"on_each_member's_sign": {"agree": 4, "disagree": 0}, "on_each_pair's_order": {"agree": 4, "disagree": 0, "too_close_to_tell": 2}}, "PBE0-D3(BJ) against ωB97M-V": {"on_each_member's_sign": {"agree": 4, "disagree": 0}, "on_each_pair's_order": {"agree": 4, "disagree": 0, "too_close_to_tell": 2}, "mean_difference": -4.17, "mean_absolute_difference_as_percent_of_the_mean_size": 2.7, "mean_absolute_difference_in_changes_between_members_as_percent_of_their_mean_size": 24.5}, "r²SCAN-D4 against ωB97M-V": {"on_each_member's_sign": {"agree": 4, "disagree": 0}, "on_each_pair's_order": {"agree": 5, "disagree": 0, "too_close_to_tell": 1}, "mean_difference": -4.85, "mean_absolute_difference_as_percent_of_the_mean_size": 3.1, "mean_absolute_difference_in_changes_between_members_as_percent_of_their_mean_size": 17.0}, "LC-ωPBE-D3(BJ) against ωB97M-V": {"on_each_member's_sign": {"agree": 4, "disagree": 0}, "on_each_pair's_order": {"agree": 5, "disagree": 0, "too_close_to_tell": 1}, "mean_difference": 8.88, "mean_absolute_difference_as_percent_of_the_mean_size": 5.7, "mean_absolute_difference_in_changes_between_members_as_percent_of_their_mean_size": 10.3}, "ωB97M-V in C-PCM against ωB97M-V": {"on_each_member's_sign": {"agree": 4, "disagree": 0}, "on_each_pair's_order": {"agree": 5, "disagree": 0, "too_close_to_tell": 1}, "mean_difference": 10.5, "mean_absolute_difference_as_percent_of_the_mean_size": 6.7, "mean_absolute_difference_in_changes_between_members_as_percent_of_their_mean_size": 21.3}}}]}